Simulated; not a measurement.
{"formula": "La5AlSn2", "space_group": "I4/mcm", "property": "magnetic ground state among collinear orders", "method": {"name": "r²SCAN", "program": "dft", "known_error": "On metals with no moment on V to Ni or in an f shell in our tests, it told rightly whether a magnet has a net moment or is an antiferromagnet in 4 of 7, gave moments to 7 of 18 that have no magnetic order, and made weak magnets' moments several times too large. Its competing phases and elements may have used any of our builds. Put on one zero, their energies agreed within 0.13 meV per atom in nine of ten, but about one magnetic run in fifty ended in another state."}, "notes": ["The moments are spins alone, and a site's is that within a sphere whose radius is about 0.4 of its atom's shortest bond.", "A label such as La1 counts that element's sites, in the structure's order.", "The values with spin–orbit coupling rest on a further run, with no atom moved and the spins started along c. All the others leave it out.", "The polarisation is averaged over about 0.1 eV."], "caution": "Some of these results are doubtful; see the notes after them.", "structure": {"cell": {"a": 8.568, "c": 14.2}, "sites": [["La", "4c", 0, 0, 0], ["La", "16l", 0.1727, 0.6727, 0.1535], ["Al", "4a", 0, 0, 0.25], ["Sn", "8h", 0.373, 0.873, 0]], "relaxed_in": "r²SCAN", "starting_structure": "a guess, made by putting other elements into a known structure and scaling its cell"}, "values": {"magnetic_order": "ferromagnetic", "kind_of_order_is_decided_in_this_method": false, "net_moment_μB_per_formula_unit": 1.84, "magnetisation_T": 0.082, "site_moments_μB": {"La1": 0.09, "La2": 0.16, "Al": -0.03, "Sn": -0.03}, "spin_polarisation_at_fermi_level_percent": 36, "with_spin_orbit": {"sizes_of_spin_moments_μB": {"La": 0.14}, "net_spin_moment_μB_per_formula_unit": 1.77}, "without_it_on_the_same_k_points": {"sizes_of_spin_moments_μB": {"La": 0.14}, "net_spin_moment_μB_per_formula_unit": 1.77}, "list_of_orders": [{"order": "parallel spins", "energy_meV_per_magnetic_atom": 0}, {"order": "parallel spins (0.1 μB on La)", "energy_meV_per_magnetic_atom": 3.1}, {"order": "no moments", "energy_meV_per_magnetic_atom": 21}]}, "ground_state": {"method": "r²SCAN", "program": "dft", "energy_above_hull_meV_per_atom": 58}, "notes_on_the_results": {"notes": ["By their coarse meshes of k-points, the list's energies can be several meV off.", "The magnetic order is undecided, since the lowest states are too close to rank with confidence. One of them has a net moment of 0.6 μB per formula unit, and the values are for another. DFT often gives a metal weak moments that the real one lacks, so this one's may not be real.", "No state is clearly lower than this one, of those found from 29 collinear starts. The list's distances and energies, per La, are from rougher runs with fewer k-points, on the structure relaxed from parallel spins. With the two compared states relaxed and with the full k-points, the best other state lies 15.4 meV per La higher. One rougher run, whose opposed spins are slight within the atomic spheres, ended 2.2 meV per La above parallel spins, and isn't counted among the other states. So parallel spins may lead by less or not at all."]}}